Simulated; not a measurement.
{"reaction": "MoCl4 + H2S → MoH(SH)Cl4", "what": "Oxidative addition in the gas: the metal inserts into the S–H bond of H2S.", "about": "One reaction of two uncharged molecules in the gas. The first is a precursor for atomic layer or chemical vapour deposition, a fragment of one or the product of its earlier exchanges, and the other a co-reactant, etchant, by-product or radical that it may meet. Such reactions run where doses overlap, and are only analogues of those on a surface. The reaction was listed by rule, so the same pair may react faster in another way, and its molecules may never have been made. Each is taken as a monomer, though some, such as BH3 and many of Al's, dimerise. Formulas show which atoms are joined, and no multiple bonds.", "method": {"program": "PySCF 2.15.1, in Gaussian basis sets with density fitting. Elements beyond Kr have scalar-relativistic core potentials, and lighter ones no relativity.", "search": "The learned potential OrbMol-v2 searched each molecule's shapes, conformers and spins. It sought the path from random guesses with the bonds half made, and by drawing the free molecules together, and followed each saddle down on both sides. Isomers of one complex are taken to interconvert freely.", "structures": "The lowest few forms of each molecule and the lowest path's saddles were relaxed in ωB97X-D3(BJ), in def2-TZVP with def2-SVP on C and H. So were that path's intermediates, and the reactants' complex and the deepest one where the potential binds them by over 34 kJ/mol, in one whole spin. That functional also gave the harmonic vibrations (by finite differences), the dipoles, the Mayer bond orders and the Hirshfeld charges, whose free atoms are spherical, spin-restricted Hartree–Fock ones.", "energies": "Single points on those structures in def2-TZVPD, with no counterpoise correction. ωB97M-V is the main method, and each molecule has the spin that is lowest in it. Open shells are unrestricted, and so is a singlet saddle, pair's complex or molecule with a partly filled d shell, where ωB97X-D3(BJ) finds that lower. Those states were tested for stability only in that functional, from which the others start. The d⁰ molecules of Cr, Ru and Os were tested too, unless a doubt says otherwise, but are taken as open shells only where all four functionals prefer that by 8 kJ/mol or more, since exact exchange favours it. Other singlet molecules are restricted and untested. r²SCAN has no exact exchange, and usually puts barriers too low. Spin–orbit coupling is left out, but for the levels of free O, OH and halogen atoms, which are from separate first-order PBE0 runs in our DFT code.", "CCSD(T)": "On restricted Hartree–Fock orbitals with a frozen core, in def2-TZVPP, plus MP2's change on going to def2-QZVPP. It isn't extrapolated to a complete basis. Transition metals' outer s and p shells, and the d shells of Ga to Br and In to I, are correlated in these valence bases with no counterpoise correction, which overbinds their saddles and complexes (by up to 26 kJ/mol, or 39%, in a few tests in MP2).", "thermal_terms": "Ideal gases at 1 bar, of rigid rotors with unscaled harmonic vibrations, each in one conformer. The entropy of modes under about 100 cm⁻¹ is damped by Grimme's formula. All the methods share these terms.", "rates": "Transition-state theory from the free reactants over each saddle, with Eckart's tunnelling. That is in series with their meeting, as hard spheres 5 Å across, and with the products' parting, by detailed balance with such a meeting (or for a single product, with its falling apart at kT/h). They're forward rates, in the limit of high pressure, with any complex in a steady state. An error of 10 kJ/mol changes one eightfold at 300 °C. The shared entropies' error can be tenfold too, and isn't in the spread."}, "known_errors": ["Against measurements on small molecules, ωB97M-V missed three of our five marks. Its reaction enthalpies are off by 7 kJ/mol on average (8%) in 27 cases with no transition metal, which passed, and by 20 (24%) in 14 with one, which missed. Its 16 rates of abstraction are off threefold on average, which passed. Its 12 other rates are off twentyfold, and their changes between like cases by 106%, which missed. The worst are its only two of transition metals: Ti(NMe2)4 with NH3 is ten million times too slow, for no known reason, and Fe(CO)4 with H2, which changes spin, 20,000 times too fast. Its 20 activation energies are off by 7 kJ/mol (42%), which missed. In that order CCSD(T), which lacks that Ti case, is off by 6%, 16%, elevenfold, eightfold and 21%. Four more cases have no calculated rate. Nearly all the rates are of silanes and germanes, and none is of Mo, W, Ru, Rh or Ir, nor of an exchange between centres, a silylation, an addition to an oxo or a transfer of O.", "In 47 random cases with a rate, most of them small, a separate search from other random starts gave one over ten times higher in 1 (2%), by 300,000 times, and over ten times lower in 2.", "DFT refines only the potential's lowest saddle for a stage, unless that fails. "], "molecules": {"MoCl4": {"spin": "triplet", "other_spins_over_it_kJ_mol": {"singlet, as one determinant that mixes spins (⟨S²⟩ is 1.00 in ωB97M-V), so the pure spin's gap can be twice this": {"ωB97M-V": 33.9, "PW6B95-D3(BJ)": 32.3, "PBE0-D3(BJ)": 35.2, "r²SCAN-D4": 42.2}}, "charges_e": ["Mo +0.61"], "dipole_D": 0.01, "symmetry_number": 12}, "H2S": {"spin": "singlet", "reacting_bonds": ["S–H 1.34 Å, order 0.99"], "charges_e": ["S -0.13"], "dipole_D": 1.16, "symmetry_number": 2}, "MoH(SH)Cl4": {"spin": "singlet", "reacting_bonds": ["Mo–S 2.34 Å, order 1.17", "Mo–H 1.64 Å, order 0.68"], "charges_e": ["Mo +0.59"], "dipole_D": 3.3, "symmetry_number": 1}}, "the_parted_bond_in_the_product": "S–H 1.83 Å, order 0.24", "reaction_enthalpy_at_298_K_kJ_mol": {"ωB97M-V": 135.4, "PW6B95-D3(BJ)": 105.6, "PBE0-D3(BJ)": 100.8, "r²SCAN-D4": 78.3, "CCSD(T)": 94.7, "range": "57.1 kJ/mol, 55% of their mean size", "signs": "agree"}, "of_which_zero_point_kJ_mol": 9.4, "reaction_entropy_at_298_K_J_mol_K": -151.6, "ωB97M-V_reaction_free_energy_at_1_bar_kJ_mol": {"100 °C": 191.8, "200 °C": 206.4, "300 °C": 220.8, "400 °C": 234.9}, "paths": [{"whole_spin": "singlet", "tries": 192, "path": "The lowest found. A lower one may exist.", "stages": [{"saddle_between": "the reactants' complex and the product, by descents in DFT", "imaginary_mode_cm-1": "188i", "enthalpy_over_the_free_reactants_at_298_K_kJ_mol": {"ωB97M-V": 131.5, "PW6B95-D3(BJ)": 106.2, "PBE0-D3(BJ)": 102.4, "r²SCAN-D4": 84.6, "CCSD(T)": 98.3, "range": "46.9 kJ/mol, 45% of their mean size", "signs": "agree"}, "of_which_zero_point_kJ_mol": 6.7, "entropy_at_298_K_J_mol_K": -161.2, "parting": ["S–H 1.61 Å, order 0.44"], "forming": ["Mo–S 2.38 Å, order 0.97", "Mo–H 1.70 Å, order 0.50"], "charge_on_the_first_reactants_atoms_e": -0.04, "structure_Å": "Mo 0.00 0.00 0.00; Cl 2.19 -0.05 0.28; Cl -0.46 -1.13 1.93; Cl -1.21 -1.57 -1.08; Cl -0.88 1.86 0.94; S -0.21 1.49 -1.85; H 0.55 0.09 -1.61; H -0.04 0.91 -3.06"}]}, {"whole_spin": "triplet", "tries": 192, "path": "The lowest that one search found. A lower one may exist.", "another_search": "Those tries were in two searches, and the other's path is 0.0 powers of ten slower at 300 °C in ωB97M-V.", "stages": [{"saddle_between": "the reactants' complex and the product, by descents in DFT", "imaginary_mode_cm-1": "287i", "enthalpy_over_the_free_reactants_at_298_K_kJ_mol": {"ωB97M-V": 241.2, "PW6B95-D3(BJ)": 219.3, "PBE0-D3(BJ)": 216.3, "r²SCAN-D4": 202.9, "CCSD(T)": 223.7, "range": "38.3 kJ/mol, 17% of their mean size", "signs": "agree"}, "of_which_zero_point_kJ_mol": 3.7, "entropy_at_298_K_J_mol_K": -145.0, "parting": ["S–H 3.54 Å, order 0.00"], "forming": ["Mo–S 2.56 Å, order 0.61", "Mo–H 1.64 Å, order 0.91"], "other_bonds_between_the_two": ["Cl–S 2.70 Å, order 0.32"], "charge_on_the_first_reactants_atoms_e": -0.05, "spin_on_them": 1.24, "structure_Å": "Mo 0.00 0.00 0.00; Cl -1.80 -1.26 0.34; Cl 2.07 -0.83 -0.83; Cl 1.37 1.50 1.11; Cl -0.73 1.01 -1.85; S 1.08 -1.76 1.50; H 2.04 -0.98 2.04; H -0.84 1.14 0.83"}], "lowest_complexes_found": [{"what": "the reactants' complex", "enthalpy_over_the_free_reactants_at_298_K_kJ_mol": {"ωB97M-V": -46.8, "PW6B95-D3(BJ)": -45.1, "PBE0-D3(BJ)": -50.3, "r²SCAN-D4": -45.0, "range": "5.3 kJ/mol, 11% of their mean size", "signs": "agree"}, "entropy_at_298_K_J_mol_K": -135.4, "parting": ["S–H 1.34 Å, order 0.95"], "forming": ["Mo–S 2.61 Å, order 0.51", "Mo–H 3.13 Å, order 0.00"], "charge_on_the_first_reactants_atoms_e": -0.23, "spin_on_them": 1.97}]}], "rates": {"whole_spin": "singlet", "°C": [100, 200, 300, 400], "log10_rate_constant_cm3_per_molecule_and_s": {"ωB97M-V": [-33.5, -29.3, -26.6, -24.6], "PW6B95-D3(BJ)": [-29.8, -26.4, -24.1, -22.5], "PBE0-D3(BJ)": [-29.2, -25.9, -23.8, -22.2], "r²SCAN-D4": [-26.6, -23.9, -22.1, -20.8], "CCSD(T)": [-28.6, -25.4, -23.4, -21.9], "range": [6.9, 5.4, 4.5, 3.8]}, "ωB97M-V_log10_chance_per_collision": [-24.1, -20.0, -17.3, -15.3], "ωB97M-V_limited_at_300_°C_by": "a saddle", "ωB97M-V_tunnelling_factor_at_the_highest_saddle": [1.0, 1.0, 1.0, 1.0]}, "doubts": ["A single product has to lose its energy in collisions, so at a reactor's low pressure the rate can be far lower, or the product may fall apart in another way.", "Some of these results are doubtful; see the notes after them."], "notes_on_the_results": {"doubts": ["In ωB97X-D3(BJ) MoH(SH)Cl4 has a singlet form at least 60 kJ/mol lower, in which a new Cl–H bond has formed and a ligand has left the Mo, so it may not last.", "The rate is the singlet path's, which the reactants in their lowest spins can reach only by a change of spin. That crossing wasn't calculated, and can make it far slower.", "The triplet path, which the reactants enter with no crossing, gives a log10 rate constant of -35.4 at 300 °C in ωB97M-V, which is what would remain if they never crossed on the way in.", "In the product the parted bond is only 0.49 Å longer than it was, so some of it remains, as a bridge or as in a σ complex."]}, "run_times": ["search over shapes, conformers and spins, with the learned potential OrbMol-v2, 3 runs (3 to 8 atoms): 6 to 32 s each on 4 vCPUs (AMD EPYC, Intel Xeon).", "ωB97X-D3(BJ) relaxations and vibrations, and single points in four functionals, in PySCF (5 atoms): 1,090 s on 16 vCPUs (AMD EPYC).", "ωB97X-D3(BJ) relaxations and vibrations, and single points in four functionals, in PySCF (3 atoms): 7 s on 4 vCPUs (Intel Xeon).", "ωB97X-D3(BJ) relaxations and vibrations, and single points in four functionals, in PySCF (8 atoms): 1,732 s on 8 vCPUs (AMD EPYC).", "search for a reaction's path, with the learned potential OrbMol-v2, 4 runs (8 atoms): 136 to 215 s each on 16 vCPUs (AMD EPYC).", "ωB97X-D3(BJ) saddle search and vibrations, and single points in four functionals, in PySCF, 3 runs (8 atoms): 2,305 to 6,147 s each on 8 vCPUs (AMD EPYC).", "CCSD(T) in a triple-zeta basis, and MP2 in that and a quadruple-zeta one, in PySCF, 5 runs (5 to 8 atoms): 1,144 to 8,696 s each on 16 vCPUs (AMD EPYC, Intel Xeon).", "ωB97X-D3(BJ) relaxation of a complex, its vibrations, and single points in four functionals, in PySCF, 2 runs (8 atoms): 1,009 to 1,391 s each on 8 vCPUs (AMD EPYC).", "CCSD(T) in a triple-zeta basis, and MP2 in that and a quadruple-zeta one, in PySCF (3 atoms): 4 s on 4 vCPUs (AMD EPYC)."]}